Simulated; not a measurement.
{"material": "Fddd BaAu₂P₄(011) on I4₁/amd ZrSiO₄(100)", "family": "junctions of semiconductors and insulators", "design": {"substrate": "ZrSiO4", "film": "BaAu2P4", "fit": 1}, "method": "One abrupt interface between two stoichiometric slabs in vacuum, at 0 K, with the film strained to the substrate. Indices are on the axes of each space group's standard setting. Each crystal was relaxed beforehand in r²SCAN+rVV10 in VASP. The learned potential PET-MAD ranked its faces and endings, and with D3 chose the arrangement, and but for magnetic metals and some other magnets set the film's thinning and inner displacements and each slab's far face, which DFT holds as they are. r²SCAN+rVV10 in our DFT code (PAW, 480 eV, dipole correction) relaxed up to 6 Å on each side of the interface, and the same atoms of each slab alone, for up to three pairs of endings. The values are those of the pair with the highest work of separation less the cost of its two cuts, which is the potential's less what the bare slabs gain in DFT. Band edges are those of the unstrained bulk crystals in HSE06, plus any spin–orbit shift from r²SCAN in VASP, lined up by the atoms' potentials in each slab's middle, and followed to the interface along any field there.", "check_against_measurements": {"summary": "The valence offsets were compared with published measurements on 103 pairs, whatever face was measured, and the conduction offsets on 40, many of them derived from measured gaps. They were 0.91 and 0.93 eV off (root mean square). Half of the valence offsets were within 0.38 eV, but 19 missed by over 1 eV, and the worst by 3.9 eV. Sorted afterwards, those with a face that is said to be made neutral by a partly filled plane, or with a warning of a field, did no better than predicting no change, and those with a gap of over 6 eV were about 1.2 eV off. The work and the dipole are unchecked. About a fifth of the library was added after this comparison: most of its magnets, ordered alloys and semimetals, every crystal of over 24 atoms, and those with Pr, Nd or a noble gas.", "properties": {"valence offset": {"bar": "missed, with a mean error in a change of 0.92 eV, against a bar of 0.35 and 1.76 for predicting no change", "least_change_taken_as_resolved": "0.95 eV"}, "conduction offset": {"bar": "missed, with a mean error in a change of 0.70 eV, against a bar of 0.35 and 1.42 for predicting no change", "least_change_taken_as_resolved": "0.95 eV"}}}, "known_limit": "Our DFT code often warns that a k-mesh, which is shifted off Γ, lacks the crystal's symmetry. For 107 bulk crystals with that warning, the HSE06 gaps were within 0.1 eV of VASP's. Its effect on the slabs is untested.", "warnings": ["Nothing tests how far the two crystals would react in time, or whether this interface could be grown. Other faces, endings or oxygen contents can give very different values."], "caution": "Some of these results are doubtful; see the notes after them.", "substrate": {"formula": "ZrSiO4", "space_group": "I4_1/amd", "lattice_lengths_A": [6.605, 6.605, 5.99], "face": "(100)", "cells_in_the_ending": 1, "outer_planes_before_relaxing": "O₂, Zr₂Si₂O₄ at 1.2 Å, O₂ at 2.4 Å", "on_the_relaxed_bare_face": "each element's outermost atom lies at a depth of 0.0 Å for O, 1.1 Å for Si and 1.2 Å for Zr", "hse06_gap_eV": 6.49, "r2scan_rvv10_gap_without_spin_orbit_coupling_eV": 5.27, "spin_orbit_coupling_included": true, "bare_ionisation_energy_eV": 9.0, "bare_electron_affinity_eV": 2.51}, "film": {"formula": "BaAu2P4", "space_group": "Fddd", "lattice_lengths_A": [6.518, 8.895, 21.862], "face": "(011)", "cells_in_the_ending": 1, "outer_planes_before_relaxing": "Au₂P₂, P₂ at 1.3 Å, Ba₂ at 1.6 Å, P₂ at 1.9 Å", "on_the_relaxed_bare_face": "each element's outermost atom lies at a depth of 0.0 Å for P, 0.2 Å for Au and 1.5 Å for Ba", "note": "The lattice lengths are the unstrained crystal's, and the bare levels the strained film's.", "hse06_gap_eV": 0.77, "r2scan_rvv10_gap_without_spin_orbit_coupling_eV": 0.48, "spin_orbit_coupling_included": true, "bare_ionisation_energy_eV": 4.99, "bare_electron_affinity_eV": 4.22}, "fit": "1 cell of BaAu₂P₄(011) on 2 of ZrSiO₄(100), with [100] along [010], in 79.1 Å² and 228 atoms; the film is strained by +1.5% and +1.4% in the plane and −1.3% along its normal", "values": {"valence_offset_eV": 3.77, "conduction_offset_eV": -1.95, "work_of_separation_J_per_m2": 0.89, "shortest_distance_across_A": 2.64, "interface_dipole_eV": -0.24, "alignment": "straddling (type I), with the lower conduction edge in BaAu₂P₄ and the higher valence edge in BaAu₂P₄"}, "standard_errors": {}, "definitions": {"valence_offset_eV": "The film's valence edge less the substrate's.", "conduction_offset_eV": "The film's conduction edge less the substrate's.", "work_of_separation_J_per_m2": "The energy to part the interface into two relaxed slabs, with the film still strained.", "shortest_distance_across_A": "The shortest distance between an atom of the substrate and one of the film.", "interface_dipole_eV": "How far joining raises the film's levels against the substrate's, from where a common vacuum level puts them."}, "search": ["the learned potential PET-MAD, with D3's dispersion, relaxed 32 placings, and has a work of separation of 0.97 J/m² for this one", "ZrSiO₄ ends, before relaxing and in one cell of its face, in O₂, Zr₂Si₂O₄ at 1.2 Å, O₂ at 2.4 Å", "BaAu₂P₄ ends, before relaxing and in one cell of its face, in Au₂P₂, P₂ at 1.3 Å, Ba₂ at 1.6 Å, P₂ at 1.9 Å"], "other_endings": [], "bonding": "shortest distance across 2.64 Å (Ba–O, the film's atom first); contacts within 1.17 times their covalent radii and 0.7 Å of both atoms' shortest: Ba–O 5.1 per nm² at 2.64–2.65 Å, P–Zr 2.5 per nm² at 2.97–2.98 Å, Au–Zr 2.5 per nm² at 3.19 Å", "structure": {"cell_A": [[0.0, 6.605, 0.0], [-11.979, 0.0, 0.0], [0.0, 0.0, 57.6]], "symbols": "O O Zr Zr Si Si O O O O O O O O Zr Zr Si Si O O O O O O O O Zr Zr Si Si O O O O O O O O Zr Zr Si Si O O O O O O O O Zr Zr Si Si O O O O O O O O Zr Zr Si Si O O O O O O O O Zr Zr Si Si O O O O O O O O Zr Zr Si Si O O O O O O O O Zr Zr Si Si O O O O O O O O Zr Zr Si Si O O O O O O O O Zr Zr Si Si O O O O O O O O Zr Zr Si Si O O O O O O P P Au Au P P Ba Ba P P Au Au P P P P Au Au P P Ba Ba P P Au Au P P P P Au Au P P Ba Ba P P Au Au P P P P Au Au P P Ba Ba P P Au Au P P P P Au Au P P Ba Ba P P Au Au P P P P Au Au P P Ba Ba P P Au Au P P", "substrate_atoms": 144, "positions_from_the_learned_potential_A": [[-1.24, 3.3, 6.88], [-0.26, 6.6, 6.88], [-4.56, 6.6, 8.1], [-2.92, 3.3, 8.1], [-6.02, 3.3, 7.94], [-1.47, 6.6, 7.94], [-4.88, 2.11, 7.93], [-2.6, 1.19, 7.93], [-4.88, 4.49, 7.92], [-2.6, 5.41, 7.92], [-0.49, 6.6, 9.29], [-1.01, 3.3, 9.29], [-4.09, 6.6, 10.14], [-3.4, 3.3, 10.14], [-1.48, 3.3, 11.35], [-6.01, 6.61, 11.35], [-3.0, 6.6, 11.36], [-4.48, 3.3, 11.36], [-1.93, 5.38, 11.36], [-5.55, 4.52, 11.36], [-1.93, 1.22, 11.36], [-5.55, 2.08, 11.36], [-3.42, 3.3, 12.57], [-4.07, 0.0, 12.57], [-1.07, 3.3, 13.44], [-0.42, 0.0, 13.44], [-4.49, 0.0, 14.66], [-2.99, 3.3, 14.66], [-5.99, 3.3, 14.66], [-1.5, 0.0, 14.66], [-4.92, 2.08, 14.66], [-2.57, 1.22, 14.66], [-4.92, 4.52, 14.66], [-2.57, 5.39, 14.66], [-0.42, 0.0, 15.88], [-1.07, 3.3, 15.88], [-4.07, 0.0, 16.74], [-3.42, 3.3, 16.74], [-1.5, 3.3, 17.96], [-5.99, 0.0, 17.96], [-2.99, 0.0, 17.96], [-4.49, 3.3, 17.96], [-1.92, 5.39, 17.96], [-5.57, 4.52, 17.96], [-1.92, 1.22, 17.96], [-5.57, 2.08, 17.96], [-3.42, 3.3, 19.18], [-4.07, 0.0, 19.18], [-1.07, 3.3, 20.05], [-0.42, 0.0, 20.05], [-4.49, 0.0, 21.23], [-3.0, 3.3, 21.24], [-5.99, 3.3, 21.26], [-1.5, 6.6, 21.26], [-4.92, 2.09, 21.26], [-2.55, 1.22, 21.27], [-4.93, 4.53, 21.28], [-2.57, 5.39, 21.26], [-0.41, 6.56, 22.48], [-1.08, 3.33, 22.49], [-4.06, 6.6, 23.32], [-3.44, 3.26, 23.34], [-1.53, 3.26, 24.54], [-5.95, 0.01, 24.51], [-3.01, 6.58, 24.57], [-4.47, 3.32, 24.6], [-1.88, 5.39, 24.64], [-5.58, 4.52, 24.51], [-1.92, 1.18, 24.47], [-5.58, 2.12, 24.7], [-3.36, 3.44, 25.76], [-4.11, 6.53, 25.75], [-7.23, 3.3, 6.88], [-6.25, 6.6, 6.88], [-10.55, 6.6, 8.1], [-8.91, 3.3, 8.1], [-0.03, 3.3, 7.94], [-7.46, 6.6, 7.94], [-10.87, 2.11, 7.93], [-8.59, 1.19, 7.93], [-10.87, 4.49, 7.92], [-8.59, 5.41, 7.92], [-6.48, 6.6, 9.29], [-7.0, 3.3, 9.29], [-10.08, 6.6, 10.14], [-9.39, 3.3, 10.14], [-7.47, 3.3, 11.35], [-0.02, 6.61, 11.35], [-8.99, 6.6, 11.36], [-10.47, 3.3, 11.36], [-7.92, 5.38, 11.36], [-11.54, 4.52, 11.36], [-7.92, 1.22, 11.36], [-11.54, 2.08, 11.36], [-9.41, 3.3, 12.57], [-10.06, 0.0, 12.57], [-7.06, 3.3, 13.44], [-6.41, 0.0, 13.44], [-10.48, 0.0, 14.66], [-8.98, 3.3, 14.66], [0.0, 3.3, 14.66], [-7.49, 0.0, 14.66], [-10.91, 2.08, 14.66], [-8.56, 1.22, 14.66], [-10.91, 4.52, 14.66], [-8.56, 5.39, 14.66], [-6.41, 0.0, 15.88], [-7.06, 3.3, 15.88], [-10.06, 0.0, 16.74], [-9.41, 3.3, 16.74], [-7.49, 3.3, 17.96], [0.0, 0.0, 17.96], [-8.98, 0.0, 17.96], [-10.48, 3.3, 17.96], [-7.91, 5.39, 17.96], [-11.56, 4.52, 17.96], [-7.91, 1.22, 17.96], [-11.56, 2.08, 17.96], [-9.41, 3.3, 19.18], [-10.06, 0.0, 19.18], [-7.06, 3.3, 20.05], [-6.41, 0.0, 20.05], [-10.48, 6.6, 21.23], [-8.99, 3.31, 21.25], [-0.0, 3.31, 21.26], [-7.49, 0.01, 21.26], [-10.92, 2.08, 21.28], [-8.56, 1.22, 21.26], [-10.91, 4.52, 21.26], [-8.55, 5.39, 21.27], [-6.4, 0.05, 22.48], [-7.07, 3.28, 22.49], [-10.05, 0.0, 23.32], [-9.43, 3.35, 23.34], [-7.52, 3.35, 24.54], [-11.94, 6.6, 24.51], [-9.0, 0.02, 24.57], [-10.46, 3.28, 24.61], [-7.91, 5.42, 24.48], [-11.57, 4.49, 24.7], [-7.87, 1.22, 24.64], [-11.57, 2.08, 24.52], [-9.35, 3.17, 25.77], [-10.1, 0.07, 25.75], [-2.56, 2.03, 50.68], [-8.57, 4.56, 50.72], [-9.97, 2.71, 50.46], [-3.98, 3.89, 50.45], [-4.86, 5.97, 49.69], [-10.84, 0.62, 49.69], [-0.64, 4.36, 49.24], [-6.66, 2.23, 49.22], [-2.91, 0.4, 49.29], [-8.9, 6.17, 49.29], [-9.31, 4.21, 47.99], [-3.3, 2.38, 48.0], [-5.41, 5.31, 47.67], [-11.39, 1.27, 47.66], [-3.57, 4.39, 46.8], [-9.55, 2.19, 46.8], [-11.59, 5.8, 46.5], [-5.59, 0.76, 46.5], [-6.26, 2.83, 45.51], [-0.31, 3.72, 45.51], [-2.31, 0.79, 45.2], [-8.31, 5.78, 45.19], [-4.35, 3.75, 44.87], [-10.33, 2.87, 44.88], [-10.96, 0.82, 43.88], [-4.99, 5.78, 43.87], [-7.07, 2.07, 43.63], [-1.08, 4.49, 43.61], [-5.25, 1.21, 42.69], [-11.26, 5.4, 42.7], [-1.36, 2.46, 42.45], [-7.35, 4.1, 42.46], [-7.96, 6.13, 41.45], [-2.01, 0.42, 41.44], [-4.02, 4.09, 41.13], [-10.01, 2.48, 41.13], [-6.06, 0.45, 40.81], [-0.05, 6.17, 40.81], [-0.68, 4.12, 39.81], [-6.69, 2.48, 39.8], [-8.78, 5.37, 39.57], [-2.78, 1.19, 39.55], [-6.95, 4.51, 38.63], [-0.98, 2.1, 38.64], [-3.06, 5.76, 38.38], [-9.05, 0.79, 38.39], [-9.66, 2.83, 37.38], [-3.71, 3.72, 37.37], [-5.72, 0.79, 37.07], [-11.71, 5.78, 37.06], [-7.76, 3.75, 36.74], [-1.75, 2.87, 36.75], [-2.38, 0.82, 35.75], [-8.39, 5.78, 35.73], [-10.48, 2.07, 35.5], [-4.48, 4.49, 35.48], [-8.65, 1.21, 34.56], [-2.68, 5.4, 34.57], [-4.76, 2.46, 34.31], [-10.75, 4.1, 34.33], [-11.36, 6.13, 33.31], [-5.41, 0.42, 33.31], [-7.42, 4.09, 33.0], [-1.43, 2.48, 32.99], [-9.46, 0.45, 32.67], [-3.45, 6.17, 32.68], [-4.1, 4.15, 31.53], [-10.11, 2.46, 31.52], [-0.24, 5.42, 31.46], [-6.24, 1.17, 31.45], [-10.44, 4.59, 30.46], [-4.46, 2.02, 30.48], [-6.42, 5.72, 30.31], [-0.41, 0.88, 30.31], [-0.96, 2.75, 29.02], [-6.95, 3.84, 29.02], [-9.54, 1.58, 27.82], [-3.55, 5.02, 27.82], [-11.33, 4.19, 28.51], [-5.34, 2.41, 28.51], [-6.39, 0.4, 27.73], [-0.4, 6.2, 27.73], [-1.33, 1.71, 27.19], [-7.3, 4.88, 27.18]], "relaxed_positions_A": [[-1.24, 3.3, 6.88], [-0.26, 6.6, 6.88], [-4.56, 6.6, 8.1], [-2.92, 3.3, 8.1], [-6.02, 3.3, 7.94], [-1.47, 6.6, 7.94], [-4.88, 2.11, 7.93], [-2.6, 1.19, 7.93], [-4.88, 4.49, 7.92], [-2.6, 5.41, 7.92], [-0.49, 6.6, 9.29], [-1.01, 3.3, 9.29], [-4.09, 6.6, 10.14], [-3.4, 3.3, 10.14], [-1.48, 3.3, 11.35], [-6.01, 6.61, 11.35], [-3.0, 6.6, 11.36], [-4.48, 3.3, 11.36], [-1.93, 5.38, 11.36], [-5.55, 4.52, 11.36], [-1.93, 1.22, 11.36], [-5.55, 2.08, 11.36], [-3.42, 3.3, 12.57], [-4.07, 0.0, 12.57], [-1.07, 3.3, 13.44], [-0.42, 0.0, 13.44], [-4.49, 0.0, 14.66], [-2.99, 3.3, 14.66], [-5.99, 3.3, 14.66], [-1.5, 0.0, 14.66], [-4.92, 2.08, 14.66], [-2.57, 1.22, 14.66], [-4.92, 4.52, 14.66], [-2.57, 5.39, 14.66], [-0.42, 0.0, 15.88], [-1.07, 3.3, 15.88], [-4.07, 0.0, 16.74], [-3.42, 3.3, 16.74], [-1.5, 3.3, 17.96], [-5.99, 0.0, 17.96], [-2.99, 0.0, 17.96], [-4.49, 3.3, 17.96], [-1.92, 5.39, 17.96], [-5.57, 4.52, 17.96], [-1.92, 1.22, 17.96], [-5.57, 2.08, 17.96], [-3.42, 3.3, 19.18], [-4.07, 0.0, 19.18], [-1.07, 3.3, 20.05], [-0.42, 0.0, 20.05], [-4.49, 0.0, 21.25], [-3.0, 3.3, 21.27], [-6.0, 3.3, 21.27], [-1.49, 6.6, 21.27], [-4.92, 2.09, 21.26], [-2.56, 1.22, 21.27], [-4.93, 4.52, 21.27], [-2.57, 5.38, 21.26], [-0.4, 6.56, 22.48], [-1.08, 3.32, 22.49], [-4.06, 6.6, 23.32], [-3.44, 3.26, 23.34], [-1.53, 3.26, 24.58], [-5.94, 0.01, 24.54], [-3.0, 6.58, 24.57], [-4.47, 3.34, 24.61], [-1.87, 5.39, 24.64], [-5.58, 4.53, 24.5], [-1.92, 1.18, 24.46], [-5.57, 2.13, 24.71], [-3.36, 3.47, 25.77], [-4.1, 6.53, 25.75], [-7.23, 3.3, 6.88], [-6.25, 6.6, 6.88], [-10.55, 6.6, 8.1], [-8.91, 3.3, 8.1], [-0.03, 3.3, 7.94], [-7.46, 6.6, 7.94], [-10.87, 2.11, 7.93], [-8.59, 1.19, 7.93], [-10.87, 4.49, 7.92], [-8.59, 5.41, 7.92], [-6.48, 6.6, 9.29], [-7.0, 3.3, 9.29], [-10.08, 6.6, 10.14], [-9.39, 3.3, 10.14], [-7.47, 3.3, 11.35], [-0.02, 6.61, 11.35], [-8.99, 6.6, 11.36], [-10.47, 3.3, 11.36], [-7.92, 5.38, 11.36], [-11.54, 4.52, 11.36], [-7.92, 1.22, 11.36], [-11.54, 2.08, 11.36], [-9.41, 3.3, 12.57], [-10.06, 0.0, 12.57], [-7.06, 3.3, 13.44], [-6.41, 0.0, 13.44], [-10.48, 0.0, 14.66], [-8.98, 3.3, 14.66], [0.0, 3.3, 14.66], [-7.49, 0.0, 14.66], [-10.91, 2.08, 14.66], [-8.56, 1.22, 14.66], [-10.91, 4.52, 14.66], [-8.56, 5.39, 14.66], [-6.41, 0.0, 15.88], [-7.06, 3.3, 15.88], [-10.06, 0.0, 16.74], [-9.41, 3.3, 16.74], [-7.49, 3.3, 17.96], [0.0, 0.0, 17.96], [-8.98, 0.0, 17.96], [-10.48, 3.3, 17.96], [-7.91, 5.39, 17.96], [-11.56, 4.52, 17.96], [-7.91, 1.22, 17.96], [-11.56, 2.08, 17.96], [-9.41, 3.3, 19.18], [-10.06, 0.0, 19.18], [-7.06, 3.3, 20.05], [-6.41, 0.0, 20.05], [-10.48, 6.6, 21.25], [-8.99, 3.31, 21.27], [-0.01, 3.3, 21.27], [-7.48, 0.01, 21.27], [-10.92, 2.08, 21.27], [-8.56, 1.22, 21.26], [-10.91, 4.52, 21.26], [-8.55, 5.39, 21.27], [-6.39, 0.04, 22.48], [-7.07, 3.28, 22.49], [-10.05, 0.01, 23.32], [-9.43, 3.35, 23.34], [-7.52, 3.35, 24.58], [-11.93, 6.59, 24.54], [-8.99, 0.03, 24.57], [-10.46, 3.27, 24.61], [-7.91, 5.43, 24.46], [-11.56, 4.48, 24.71], [-7.86, 1.21, 24.64], [-11.57, 2.07, 24.51], [-9.35, 3.13, 25.77], [-10.09, 0.07, 25.75], [-2.66, 2.04, 50.62], [-8.66, 4.56, 50.66], [-10.07, 2.71, 50.4], [-4.08, 3.89, 50.39], [-4.95, 5.97, 49.63], [-10.93, 0.62, 49.62], [-0.74, 4.36, 49.18], [-6.75, 2.23, 49.16], [-3.01, 0.4, 49.22], [-9.0, 6.17, 49.23], [-9.4, 4.22, 47.93], [-3.4, 2.38, 47.94], [-5.5, 5.31, 47.61], [-11.48, 1.27, 47.6], [-3.66, 4.39, 46.74], [-9.64, 2.19, 46.74], [-11.69, 5.8, 46.44], [-5.68, 0.76, 46.44], [-6.35, 2.83, 45.45], [-0.4, 3.72, 45.44], [-2.41, 0.79, 45.14], [-8.4, 5.78, 45.13], [-4.45, 3.75, 44.81], [-10.42, 2.87, 44.82], [-11.06, 0.82, 43.82], [-5.08, 5.78, 43.8], [-7.17, 2.07, 43.57], [-1.17, 4.49, 43.55], [-5.34, 1.21, 42.63], [-11.35, 5.4, 42.64], [-1.46, 2.46, 42.38], [-7.44, 4.1, 42.4], [-8.06, 6.14, 41.39], [-2.1, 0.42, 41.38], [-4.11, 4.09, 41.07], [-10.1, 2.48, 41.06], [-6.15, 0.45, 40.74], [-0.15, 6.17, 40.75], [-0.78, 4.12, 39.75], [-6.78, 2.48, 39.74], [-8.87, 5.38, 39.5], [-2.88, 1.19, 39.48], [-7.05, 4.51, 38.56], [-1.07, 2.1, 38.58], [-3.16, 5.76, 38.32], [-9.14, 0.8, 38.33], [-9.76, 2.83, 37.32], [-3.8, 3.72, 37.31], [-5.81, 0.79, 37.01], [-11.8, 5.78, 37.0], [-7.85, 3.75, 36.68], [-1.85, 2.87, 36.68], [-2.48, 0.82, 35.68], [-8.48, 5.78, 35.67], [-10.57, 2.07, 35.44], [-4.58, 4.49, 35.42], [-8.75, 1.21, 34.5], [-2.78, 5.4, 34.51], [-4.86, 2.46, 34.25], [-10.84, 4.1, 34.26], [-11.46, 6.14, 33.25], [-5.51, 0.42, 33.24], [-7.51, 4.09, 32.94], [-1.53, 2.48, 32.93], [-9.55, 0.45, 32.61], [-3.55, 6.17, 32.62], [-4.2, 4.14, 31.48], [-10.2, 2.47, 31.47], [-0.32, 5.46, 31.37], [-6.32, 1.14, 31.36], [-10.52, 4.6, 30.39], [-4.53, 2.01, 30.4], [-6.49, 5.67, 30.24], [-0.49, 0.92, 30.24], [-1.03, 2.84, 28.98], [-7.01, 3.75, 28.98], [-9.6, 1.57, 27.88], [-3.61, 5.03, 27.88], [-11.34, 4.22, 28.4], [-5.34, 2.38, 28.41], [-6.42, 0.35, 27.68], [-0.43, 6.25, 27.67], [-1.35, 1.78, 27.15], [-7.34, 4.82, 27.15]], "largest_force_eV_per_A": 0.039}, "notes_on_the_results": {"warnings": ["Alone, the slab of BaAu₂P₄ has states deep in its gap, as a face that isn't fully reconstructed does. Its bare levels, the dipole and the work may therefore be far from a real surface's, and so may the line-up where the crystals hardly bond.", "The joined cell has next to no gap in r²SCAN, so the offsets depend on how the states there are filled.", "The joined cell has rearranged, moving an atom of Ba in BaAu₂P₄ by 1.3 Å, and another search could end elsewhere."]}, "run_times": ["structure search with the learned potential PET-MAD and D3 (228 atoms): 791 s on 16 vCPUs (AMD EPYC).", "r²SCAN+rVV10 potentials and edges of a bulk crystal in our DFT code, 2 runs (12 to 14 atoms): 5 to 11 s each on 16 vCPUs (AMD EPYC).", "HSE06 band edges of a bulk crystal in our DFT code, 2 runs (12 to 14 atoms): 9 to 13 s each on 16 vCPUs (AMD EPYC).", "r²SCAN+rVV10 relaxation of a slab in our DFT code, 3 runs (84 to 228 atoms): 102 to 1,496 s each on 16 vCPUs (AMD EPYC, Intel Xeon).", "r²SCAN+rVV10 single point of a slab in our DFT code, 3 runs (84 to 228 atoms): 56 to 353 s each on 16 vCPUs (AMD EPYC, Intel Xeon)."]}